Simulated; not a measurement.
{"material": "Fm-3m SrO(100) on R-3 ZnTiO₃(0001)", "family": "junctions of semiconductors and insulators", "design": {"substrate": "ZnTiO3", "film": "SrO", "fit": 1}, "method": "One abrupt interface between two stoichiometric slabs in vacuum, at 0 K, with the film strained to the substrate. Indices are on the axes of each space group's standard setting. Each crystal was relaxed beforehand in r²SCAN+rVV10 in VASP. The learned potential PET-MAD ranked its faces and endings, and with D3 chose the arrangement, and but for magnetic metals and some other magnets set the film's thinning and inner displacements and each slab's far face, which DFT holds as they are. r²SCAN+rVV10 in our DFT code (PAW, 480 eV, dipole correction) relaxed up to 6 Å on each side of the interface, and the same atoms of each slab alone, for up to three pairs of endings. The values are those of the pair with the highest work of separation less the cost of its two cuts, which is the potential's less what the bare slabs gain in DFT. Band edges are those of the unstrained bulk crystals in HSE06, plus any spin–orbit shift from r²SCAN in VASP, lined up by the atoms' potentials in each slab's middle, and followed to the interface along any field there.", "check_against_measurements": {"summary": "The valence offsets were compared with published measurements on 103 pairs, whatever face was measured, and the conduction offsets on 40, many of them derived from measured gaps. They were 0.91 and 0.93 eV off (root mean square). Half of the valence offsets were within 0.38 eV, but 19 missed by over 1 eV, and the worst by 3.9 eV. Sorted afterwards, those with a face that is said to be made neutral by a partly filled plane, or with a warning of a field, did no better than predicting no change, and those with a gap of over 6 eV were about 1.2 eV off. The work and the dipole are unchecked. About a fifth of the library was added after this comparison: most of its magnets, ordered alloys and semimetals, every crystal of over 24 atoms, and those with Pr, Nd or a noble gas.", "properties": {"valence offset": {"bar": "missed, with a mean error in a change of 0.92 eV, against a bar of 0.35 and 1.76 for predicting no change", "least_change_taken_as_resolved": "0.95 eV"}, "conduction offset": {"bar": "missed, with a mean error in a change of 0.70 eV, against a bar of 0.35 and 1.42 for predicting no change", "least_change_taken_as_resolved": "0.95 eV"}}}, "known_limit": "Our DFT code often warns that a k-mesh, which is shifted off Γ, lacks the crystal's symmetry. For 107 bulk crystals with that warning, the HSE06 gaps were within 0.1 eV of VASP's. Its effect on the slabs is untested.", "warnings": ["Nothing tests how far the two crystals would react in time, or whether this interface could be grown. Other faces, endings or oxygen contents can give very different values."], "caution": "Some of these results are doubtful; see the notes after them.", "substrate": {"formula": "ZnTiO3", "space_group": "R-3", "lattice_lengths_A": [5.069, 5.069, 13.822], "face": "(0001)", "cells_in_the_ending": 1, "outer_planes_before_relaxing": "Zn, O₃ at 0.8 Å, Ti at 1.6 Å, Ti at 2.2 Å", "on_the_relaxed_bare_face": "each element's outermost atom lies at a depth of 0.0 Å for Zn, 0.2 Å for O and 1.1 Å for Ti", "hse06_gap_eV": 4.76, "r2scan_rvv10_gap_without_spin_orbit_coupling_eV": 3.45, "spin_orbit_coupling_included": true, "bare_ionisation_energy_eV": 7.42, "bare_electron_affinity_eV": 2.66}, "film": {"formula": "SrO", "space_group": "Fm-3m", "lattice_lengths_A": [5.149, 5.149, 5.149], "face": "(100)", "cells_in_the_ending": 1, "outer_planes_before_relaxing": "SrO, SrO at 2.6 Å", "on_the_relaxed_bare_face": "each element's outermost atom lies at a depth of 0.0 Å for Sr and 0.1 Å for O", "note": "The lattice lengths are the unstrained crystal's, and the bare levels the strained film's.", "hse06_gap_eV": 4.77, "r2scan_rvv10_gap_without_spin_orbit_coupling_eV": 3.75, "spin_orbit_coupling_included": true, "bare_ionisation_energy_eV": 4.83, "bare_electron_affinity_eV": 0.06}, "fit": "5 cells of SrO(100) on 3 of ZnTiO₃(0001), with [001] along [1-210], in 66.8 Å² and 190 atoms; the film is strained by +2.3% and −1.5% in the plane and +0.1% along its normal", "values": {"valence_offset_eV": 1.78, "conduction_offset_eV": 1.79, "work_of_separation_J_per_m2": 1.22, "shortest_distance_across_A": 1.91, "interface_dipole_eV": -0.81, "alignment": "staggered (type II), with the lower conduction edge in ZnTiO₃ and the higher valence edge in SrO"}, "standard_errors": {}, "definitions": {"valence_offset_eV": "The film's valence edge less the substrate's.", "conduction_offset_eV": "The film's conduction edge less the substrate's.", "work_of_separation_J_per_m2": "The energy to part the interface into two relaxed slabs, with the film still strained.", "shortest_distance_across_A": "The shortest distance between an atom of the substrate and one of the film.", "interface_dipole_eV": "How far joining raises the film's levels against the substrate's, from where a common vacuum level puts them."}, "search": ["the learned potential PET-MAD, with D3's dispersion, relaxed 32 placings, and has a work of separation of 1.30 J/m² for this one", "ZnTiO₃ ends, before relaxing and in one cell of its face, in Zn, O₃ at 0.8 Å, Ti at 1.6 Å, Ti at 2.2 Å", "SrO ends, before relaxing and in one cell of its face, in SrO, SrO at 2.6 Å"], "other_endings": [], "bonding": "shortest distance across 1.91 Å (O–Zn, the film's atom first); contacts within 1.17 times their covalent radii and 0.7 Å of both atoms' shortest: O–Zn 3.0 per nm² at 1.91 Å, Sr–O 7.5 per nm² at 2.74–2.97 Å, Sr–Zn 1.5 per nm² at 3.16 Å, Sr–Ti 1.5 per nm² at 3.60 Å", "structure": {"cell_A": [[5.069, 0.0, 0.0], [-2.535, 13.171, 0.0], [0.0, 0.0, 48.0]], "symbols": "Zn O O O Ti Ti O O O Zn Zn O O O Ti Ti O O O Zn Zn O O O Ti Ti O O O Zn Zn O O O Ti Ti O O O Zn Zn O O O Ti Ti O O O Zn Zn O O O Ti Ti O O O Zn Zn O O O Ti Ti O O O Zn Zn O O O Ti Ti O O O Zn Zn O O O Ti Ti O O O Zn Zn O O O Ti Ti O O O Zn Zn O O O Ti Ti O O O Zn Zn O O O Ti Ti O O O Zn Sr O Sr O Sr O Sr O Sr O Sr O Sr O Sr O Sr O Sr O Sr O Sr O Sr O Sr O Sr O Sr O Sr O Sr O Sr O Sr O Sr O Sr O Sr O Sr O Sr O Sr O Sr O Sr O Sr O Sr O Sr O Sr O Sr O Sr O Sr O", "substrate_atoms": 120, "positions_from_the_learned_potential_A": [[2.53, 13.17, 6.86], [3.21, 0.05, 7.09], [3.42, 2.76, 7.09], [0.97, 1.58, 7.09], [-0.0, 2.92, 7.91], [2.53, 1.46, 8.4], [-0.72, 4.33, 9.27], [4.21, 1.6, 9.27], [1.57, 2.84, 9.27], [2.53, 13.17, 10.13], [-0.0, 2.93, 10.85], [3.23, 3.0, 11.69], [0.85, 1.3, 11.69], [3.52, 0.09, 11.69], [2.53, 1.46, 12.5], [5.07, 0.0, 13.07], [1.83, 2.85, 13.88], [1.68, 0.16, 13.88], [4.09, 1.38, 13.88], [-0.0, 2.93, 14.71], [2.53, 1.46, 15.46], [0.7, 1.54, 16.3], [0.85, 4.23, 16.3], [3.52, 3.01, 16.3], [-0.0, 0.0, 17.11], [-0.0, 2.93, 17.67], [4.37, 1.39, 18.49], [1.68, 3.09, 18.49], [4.09, 4.3, 18.49], [2.55, 1.48, 19.32], [-2.51, 13.17, 19.93], [3.37, 0.02, 21.02], [3.42, 2.75, 20.91], [0.96, 1.52, 20.99], [-0.01, 2.97, 21.86], [2.53, 1.51, 22.29], [-0.67, 4.37, 23.09], [4.18, 1.64, 23.16], [1.69, 2.93, 23.12], [2.51, 13.17, 22.61], [2.53, 4.39, 6.86], [0.68, 4.44, 7.09], [0.88, 7.15, 7.09], [3.5, 5.97, 7.09], [2.53, 7.31, 7.91], [-0.0, 5.85, 8.4], [1.82, 8.72, 9.27], [1.67, 5.99, 9.27], [-0.96, 7.23, 9.27], [2.53, 4.39, 10.13], [2.53, 7.32, 10.85], [0.7, 7.39, 11.69], [3.39, 5.69, 11.69], [0.98, 4.48, 11.69], [-0.0, 5.85, 12.5], [2.53, 4.39, 13.07], [-0.7, 7.24, 13.88], [-0.85, 4.55, 13.88], [1.55, 5.77, 13.88], [2.53, 7.32, 14.71], [-0.0, 5.85, 15.46], [3.23, 5.93, 16.3], [3.39, 8.62, 16.3], [0.98, 7.4, 16.3], [2.53, 4.39, 17.11], [2.53, 7.32, 17.67], [1.83, 5.78, 18.49], [-0.85, 7.48, 18.49], [1.55, 8.69, 18.49], [-0.0, 5.86, 19.22], [2.52, 4.35, 20.05], [0.68, 4.42, 20.88], [0.82, 7.19, 20.86], [3.43, 5.94, 20.85], [2.5, 7.31, 21.74], [-0.04, 5.86, 22.11], [1.86, 8.72, 23.11], [1.53, 6.08, 23.05], [-1.07, 7.11, 23.05], [2.58, 4.63, 23.74], [-0.0, 8.78, 6.86], [3.21, 8.83, 7.09], [-1.65, 11.54, 7.09], [0.97, 10.36, 7.09], [-0.0, 11.7, 7.91], [2.53, 10.24, 8.4], [-0.72, 13.11, 9.27], [-0.86, 10.38, 9.27], [1.57, 11.62, 9.27], [-0.0, 8.78, 10.13], [-0.0, 11.71, 10.85], [-1.83, 11.78, 11.69], [0.85, 10.08, 11.69], [-1.55, 8.87, 11.69], [2.53, 10.24, 12.5], [-0.0, 8.78, 13.07], [1.83, 11.63, 13.88], [1.68, 8.94, 13.88], [-0.98, 10.16, 13.88], [-0.0, 11.71, 14.71], [2.53, 10.24, 15.46], [0.7, 10.32, 16.3], [0.85, 13.01, 16.3], [-1.55, 11.8, 16.3], [-0.0, 8.78, 17.11], [-0.0, 11.71, 17.67], [-0.7, 10.17, 18.49], [1.68, 11.87, 18.49], [-0.98, 13.08, 18.49], [2.52, 10.23, 19.32], [-0.01, 8.82, 20.05], [3.22, 8.85, 20.91], [-1.65, 11.61, 21.02], [1.0, 10.34, 20.92], [0.06, 11.65, 21.85], [2.61, 10.19, 22.32], [-0.71, 13.15, 23.12], [-0.78, 10.24, 23.11], [1.6, 11.55, 23.16], [0.06, 8.49, 23.74], [-2.34, 13.16, 41.14], [0.19, 13.15, 41.08], [0.19, 13.16, 38.6], [-2.34, 13.16, 38.6], [-2.34, 13.16, 36.02], [0.2, 13.16, 36.02], [0.2, 13.16, 33.45], [-2.34, 13.16, 33.45], [-2.34, 13.16, 30.87], [0.2, 13.16, 30.87], [0.21, 13.13, 28.38], [-2.32, 13.16, 28.35], [0.23, 0.02, 25.76], [2.78, 0.01, 26.01], [0.19, 5.26, 41.14], [2.73, 5.25, 41.08], [2.73, 5.26, 38.6], [0.19, 5.26, 38.6], [0.2, 5.26, 36.02], [2.73, 5.26, 36.02], [2.73, 5.26, 33.45], [0.2, 5.26, 33.45], [0.2, 5.26, 30.87], [2.73, 5.26, 30.87], [2.71, 5.24, 28.23], [0.18, 5.3, 28.2], [0.15, 5.01, 25.62], [2.69, 5.03, 25.62], [2.73, 2.62, 41.14], [0.19, 2.61, 41.08], [0.19, 2.63, 38.6], [2.73, 2.62, 38.6], [2.73, 2.62, 36.02], [0.2, 2.62, 36.02], [0.2, 2.62, 33.45], [2.73, 2.62, 33.45], [2.73, 2.62, 30.87], [0.2, 2.62, 30.87], [0.2, 2.6, 28.34], [2.74, 2.65, 28.36], [2.76, 2.38, 25.73], [0.21, 2.59, 25.97], [0.19, 10.53, 41.14], [2.73, 10.52, 41.08], [2.73, 10.53, 38.6], [0.19, 10.52, 38.6], [0.2, 10.53, 36.02], [2.73, 10.53, 36.02], [2.73, 10.53, 33.45], [0.2, 10.53, 33.45], [0.2, 10.53, 30.87], [2.73, 10.53, 30.87], [2.73, 10.54, 28.29], [0.2, 10.5, 28.35], [0.22, 10.82, 25.6], [2.74, 10.55, 25.9], [2.73, 7.89, 41.14], [0.19, 7.88, 41.08], [0.19, 7.9, 38.6], [2.73, 7.89, 38.6], [2.73, 7.89, 36.02], [0.2, 7.89, 36.02], [0.2, 7.89, 33.45], [2.73, 7.89, 33.45], [2.73, 7.89, 30.87], [0.2, 7.89, 30.87], [0.18, 7.93, 28.2], [2.71, 7.84, 28.19], [2.68, 8.08, 25.58], [0.15, 8.1, 25.62]], "relaxed_positions_A": [[2.53, 13.17, 6.86], [3.21, 0.05, 7.09], [3.42, 2.76, 7.09], [0.97, 1.58, 7.09], [-0.0, 2.92, 7.91], [2.53, 1.46, 8.4], [-0.72, 4.33, 9.27], [4.21, 1.6, 9.27], [1.57, 2.84, 9.27], [2.53, 13.17, 10.13], [-0.0, 2.93, 10.85], [3.23, 3.0, 11.69], [0.85, 1.3, 11.69], [3.52, 0.09, 11.69], [2.53, 1.46, 12.5], [5.07, 0.0, 13.07], [1.83, 2.85, 13.88], [1.68, 0.16, 13.88], [4.09, 1.38, 13.88], [0.0, 2.93, 14.71], [2.53, 1.46, 15.46], [0.7, 1.54, 16.3], [0.85, 4.23, 16.3], [3.52, 3.01, 16.3], [0.0, 0.0, 17.11], [0.0, 2.93, 17.67], [4.37, 1.39, 18.49], [1.68, 3.09, 18.49], [4.09, 4.3, 18.49], [2.55, 1.48, 19.37], [-2.5, 13.17, 19.97], [3.36, 0.03, 21.0], [3.43, 2.75, 20.92], [0.97, 1.53, 20.98], [-0.0, 2.97, 21.87], [2.53, 1.51, 22.31], [-0.67, 4.37, 23.09], [4.19, 1.64, 23.15], [1.68, 2.93, 23.11], [2.51, 13.16, 22.67], [2.53, 4.39, 6.86], [0.68, 4.44, 7.09], [0.88, 7.15, 7.09], [3.5, 5.97, 7.09], [2.53, 7.31, 7.91], [-0.0, 5.85, 8.4], [1.82, 8.72, 9.27], [1.67, 5.99, 9.27], [-0.96, 7.23, 9.27], [2.53, 4.39, 10.13], [2.53, 7.32, 10.85], [0.7, 7.39, 11.69], [3.39, 5.69, 11.69], [0.98, 4.48, 11.69], [0.0, 5.85, 12.5], [2.53, 4.39, 13.07], [-0.7, 7.24, 13.88], [-0.85, 4.55, 13.88], [1.55, 5.77, 13.88], [2.53, 7.32, 14.71], [0.0, 5.85, 15.46], [3.23, 5.93, 16.3], [3.39, 8.62, 16.3], [0.98, 7.4, 16.3], [2.53, 4.39, 17.11], [2.53, 7.32, 17.67], [1.83, 5.78, 18.49], [-0.85, 7.48, 18.49], [1.55, 8.69, 18.49], [-0.0, 5.86, 19.27], [2.52, 4.35, 20.08], [0.68, 4.43, 20.88], [0.82, 7.18, 20.86], [3.45, 5.94, 20.85], [2.5, 7.31, 21.75], [-0.04, 5.87, 22.14], [1.86, 8.71, 23.11], [1.55, 6.08, 23.04], [-1.06, 7.12, 23.05], [2.59, 4.62, 23.77], [-0.0, 8.78, 6.86], [3.21, 8.83, 7.09], [-1.65, 11.54, 7.09], [0.97, 10.36, 7.09], [-0.0, 11.7, 7.91], [2.53, 10.24, 8.4], [-0.72, 13.11, 9.27], [-0.86, 10.38, 9.27], [1.57, 11.62, 9.27], [-0.0, 8.78, 10.13], [-0.0, 11.71, 10.85], [-1.83, 11.78, 11.69], [0.85, 10.08, 11.69], [-1.55, 8.87, 11.69], [2.53, 10.24, 12.5], [0.0, 8.78, 13.07], [1.83, 11.63, 13.88], [1.68, 8.94, 13.88], [-0.98, 10.16, 13.88], [0.0, 11.71, 14.71], [2.53, 10.24, 15.46], [0.7, 10.32, 16.3], [0.85, 13.01, 16.3], [-1.55, 11.8, 16.3], [0.0, 8.78, 17.11], [0.0, 11.71, 17.67], [-0.7, 10.17, 18.49], [1.68, 11.87, 18.49], [-0.98, 13.08, 18.49], [2.52, 10.23, 19.36], [-0.01, 8.81, 20.08], [3.22, 8.86, 20.91], [-1.65, 11.6, 21.02], [1.0, 10.34, 20.92], [0.06, 11.65, 21.86], [2.61, 10.19, 22.34], [-0.7, 13.14, 23.11], [-0.78, 10.25, 23.11], [1.59, 11.55, 23.16], [0.06, 8.51, 23.77], [-2.35, 13.16, 41.18], [0.18, 13.15, 41.11], [0.18, 13.16, 38.63], [-2.35, 13.15, 38.63], [-2.35, 13.16, 36.06], [0.18, 13.16, 36.06], [0.18, 13.16, 33.48], [-2.35, 13.16, 33.48], [-2.35, 13.16, 30.91], [0.18, 13.16, 30.91], [0.2, 13.13, 28.42], [-2.33, 13.15, 28.36], [0.21, 0.01, 25.82], [2.77, 0.01, 26.04], [0.18, 5.25, 41.18], [2.72, 5.24, 41.11], [2.72, 5.26, 38.63], [0.18, 5.25, 38.63], [0.18, 5.25, 36.06], [2.72, 5.25, 36.06], [2.72, 5.25, 33.48], [0.18, 5.25, 33.48], [0.18, 5.25, 30.91], [2.72, 5.25, 30.91], [2.7, 5.24, 28.28], [0.17, 5.3, 28.21], [0.15, 5.01, 25.69], [2.68, 5.02, 25.64], [2.72, 2.62, 41.18], [0.18, 2.61, 41.11], [0.18, 2.62, 38.63], [2.72, 2.62, 38.63], [2.72, 2.62, 36.06], [0.18, 2.62, 36.06], [0.18, 2.62, 33.48], [2.72, 2.62, 33.48], [2.72, 2.62, 30.91], [0.18, 2.62, 30.91], [0.19, 2.6, 28.38], [2.73, 2.65, 28.36], [2.74, 2.39, 25.8], [0.2, 2.59, 26.0], [0.18, 10.52, 41.18], [2.72, 10.51, 41.11], [2.72, 10.52, 38.63], [0.18, 10.52, 38.63], [0.18, 10.52, 36.06], [2.72, 10.52, 36.06], [2.72, 10.52, 33.48], [0.18, 10.52, 33.48], [0.18, 10.52, 30.91], [2.72, 10.52, 30.91], [2.72, 10.53, 28.33], [0.19, 10.51, 28.35], [0.2, 10.81, 25.68], [2.73, 10.54, 25.93], [2.72, 7.89, 41.18], [0.18, 7.88, 41.11], [0.18, 7.89, 38.63], [2.72, 7.89, 38.63], [2.72, 7.89, 36.06], [0.18, 7.89, 36.06], [0.18, 7.89, 33.48], [2.72, 7.89, 33.48], [2.72, 7.89, 30.91], [0.18, 7.89, 30.91], [0.17, 7.93, 28.26], [2.7, 7.83, 28.2], [2.67, 8.07, 25.65], [0.14, 8.12, 25.64]], "largest_force_eV_per_A": 0.012}, "notes_on_the_results": {"warnings": ["The joined cell has rearranged, moving an atom of Zn in ZnTiO₃ by 1.3 Å, and another search could end elsewhere."]}, "run_times": ["structure search with the learned potential PET-MAD and D3 (190 atoms): 336 s on 16 vCPUs (AMD EPYC).", "r²SCAN+rVV10 potentials and edges of a bulk crystal in our DFT code, 2 runs (2 to 10 atoms): 6 to 10 s each on 16 vCPUs (AMD EPYC, Intel Xeon).", "HSE06 band edges of a bulk crystal in our DFT code, 2 runs (2 to 10 atoms): 6 to 10 s each on 16 vCPUs (AMD EPYC, Intel Xeon).", "r²SCAN+rVV10 relaxation of a slab in our DFT code, 3 runs (70 to 190 atoms): 74 to 683 s each on 16 vCPUs (AMD EPYC).", "r²SCAN+rVV10 single point of a slab in our DFT code, 3 runs (70 to 190 atoms): 25 to 259 s each on 16 vCPUs (AMD EPYC, Intel Xeon)."]}